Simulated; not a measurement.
{"property": "segregation of a dopant, solute or vacancy to a planar fault", "host": "GaN", "host_structure": "zinc-blende", "fault": "intrinsic stacking fault on (1 1 1)", "guest": "interstitial Na, at a charge of +1", "series": ["Interstitials at the intrinsic stacking fault on (1 1 1) in zinc-blende GaN"], "definition": "A segregation energy is that of the cell with the guest at a site, less that with it at the reference, 9.4 Å from the fault's middle. A negative one means that the fault binds the guest. The cell has a uniform background of opposite charge, and no free carriers. The record is for this charge alone, which needn't be the stable one. The fault is polar: in r²SCAN an electron's potential energy steps by +0.177 eV across it, as the height rises towards the cation face. So a positive guest lies 0.177 eV higher anywhere below the fault, until free carriers screen the step. Its energies are shifted to count from the crystal on the other side, with the repeated cell's own field taken out. Every method takes r²SCAN's step, so they agree more than they otherwise would.", "method": "r²SCAN, with plane waves and PAW, in a fixed periodic cell of 192 sites, in which the faults lie 21 Å apart and the guest 11.0 Å from its images. The learned potential PET-MAD, which knows no charge, relaxed 34 starts, in the empty spheres and bonds near the fault and far from it. r²SCAN relaxed every atom from 19 starts, among them the potential's lowest forms, shaken and without symmetry. The plane waves faded out smoothly about a cutoff of 510 eV, with Gaussian smearing of 0.01 eV, and energies are taken to zero width. The k-mesh was 2×2×1, shifted off Γ. The DFT code's search for lower electronic states ran on each final structure, and included magnetic ones. HSE06 and PBEsol repeated the main sites as single points on r²SCAN's structures, at 480 and 480 eV. The structures were scaled by 1.000 for PBEsol, which brings the pure host to that functional's own volume. There is no spin–orbit coupling, and no vibration or temperature. Neighbours are listed out to 2.38 Å, or to 1.22 times the nearest one's distance if that is more.", "known_errors": "No segregation energy has been checked against a measurement. Wider or longer cells moved ten guests' energies by 0.003 eV (3%) on average, and at most by 0.019. A search with about three times the starts, and harder shakes, changed one of 32 cases drawn at random by over 0.01 eV: an interstitial H, by 0.08. None of those guests had a lone pair.", "segregation_energy_on_the_lowest_site_found_in_the_fault's_own_layers_eV": {"r2SCAN": -0.843, "HSE06": -0.83, "PBEsol": -0.784}, "agreement": "The methods agree on the sign. They span 0.059, or 7% of their mean size.", "sites": [{"height_ang": 1.25, "segregation_energy_eV": {"r2SCAN": -0.843, "HSE06": -0.83, "PBEsol": -0.784}, "r2SCAN": {"neighbours_ang": "3 N at 2.129, 3 Ga at 2.273, 3 N at 2.394, 3 Ga at 2.568", "bader_charge_e": 0.79, "gap_on_a_mesh_that_misses_the_band_edges_eV": 2.99}}, {"height_ang": -1.35, "segregation_energy_eV": {"r2SCAN": -0.756}, "r2SCAN": {"neighbours_ang": "3 N at 2.130, 3 Ga at 2.272, 3 N at 2.397, 3 Ga at 2.570", "bader_charge_e": 0.79, "gap_on_a_mesh_that_misses_the_band_edges_eV": 2.93}}, {"height_ang": -3.58, "segregation_energy_eV": {"r2SCAN": 0.169}, "r2SCAN": {"neighbours_ang": "4 N at 2.020, 6 Ga at 2.409", "bader_charge_e": 0.77, "gap_on_a_mesh_that_misses_the_band_edges_eV": 2.87}}, {"height_ang": 3.58, "segregation_energy_eV": {"r2SCAN": 0.316}, "r2SCAN": {"neighbours_ang": "1 Ga at 2.193, 3 Ga at 2.201, 3 N at 2.241, 3 N at 2.250", "bader_charge_e": 0.78, "gap_on_a_mesh_that_misses_the_band_edges_eV": 2.98}}, {"height_ang": 4.21, "segregation_energy_eV": {"r2SCAN": 0.003}, "r2SCAN": {"neighbours_ang": "4 N at 2.019, 6 Ga at 2.409", "bader_charge_e": 0.77, "gap_on_a_mesh_that_misses_the_band_edges_eV": 2.98}}, {"height_ang": -4.22, "segregation_energy_eV": {"r2SCAN": 0.486}, "r2SCAN": {"neighbours_ang": "4 Ga at 2.199, 3 N at 2.243, 3 N at 2.250", "bader_charge_e": 0.78, "gap_on_a_mesh_that_misses_the_band_edges_eV": 2.84}}, {"height_ang": -8.77, "segregation_energy_eV": {"r2SCAN": 0.178}, "r2SCAN": {"neighbours_ang": "4 N at 2.020, 6 Ga at 2.409", "bader_charge_e": 0.77, "gap_on_a_mesh_that_misses_the_band_edges_eV": 2.83}}, {"height_ang": 8.77, "segregation_energy_eV": {"r2SCAN": 0.312}, "r2SCAN": {"neighbours_ang": "4 Ga at 2.198, 3 N at 2.244, 3 N at 2.251", "bader_charge_e": 0.78, "gap_on_a_mesh_that_misses_the_band_edges_eV": 2.87}}, {"height_ang": 9.4, "role": "the reference", "stands_at_eV": 0.0, "r2SCAN": {"neighbours_ang": "4 N at 2.020, 6 Ga at 2.409", "bader_charge_e": 0.77, "gap_on_a_mesh_that_misses_the_band_edges_eV": 2.87}}], "clean_fault_r2SCAN": {"energy_mJ_per_m2": -52.3, "expansion_along_the_normal_ang": -0.007, "volume_for_each_site_ang3": 11.38}, "perfect_crystal_r2SCAN": {"space_group": "F-43m (216)", "unstrained_cell_to_which_the_indices_refer": {"a_ang": 4.499, "b_ang": 4.499, "c_ang": 4.499, "alpha": 90.0, "beta": 90.0, "gamma": 90.0}, "bulk_modulus_at_fixed_shape_and_sites_GPa": 196, "unstrained_gap_eV": 2.18}, "structures_r2SCAN": {"about": "The atoms are those nearest the guest, in Å from it, with z along the fault's normal.", "cell_ang": [[9.543, -5.51, 0.0], [0.0, 11.019, 0.0], [0.0, 0.0, 20.771]], "at_a_height_of_1.25_ang": ["Na 0.000 0.000 0.000", "N -1.623 -0.937 1.011", "N 0.000 1.874 1.011", "N 1.623 -0.937 1.012", "Ga -1.756 -1.014 -1.027", "Ga 0.000 2.028 -1.027", "Ga 1.756 -1.014 -1.027", "N -1.572 0.908 -1.561", "N 0.000 -1.815 -1.561", "N 1.572 0.908 -1.561", "Ga -1.651 0.953 1.720", "Ga 0.000 -1.906 1.720", "Ga 1.651 0.953 1.720"], "at_the_reference": ["Na 0.000 0.000 0.000", "N -1.647 -0.951 0.681", "N 0.000 1.902 0.681", "N 1.647 -0.951 0.682", "N 0.000 0.000 -2.021", "Ga -1.701 -0.982 -1.393", "Ga 0.000 1.963 -1.393", "Ga 1.700 -0.982 -1.393", "Ga -1.698 0.980 1.402", "Ga 0.000 -1.961 1.403", "Ga 1.698 0.980 1.403"]}, "run_times": ["r²SCAN relaxation of the perfect crystal, in the DFT code (2 atoms): 8 s on 8 vCPUs (AMD EPYC).", "r²SCAN relaxation of a fault, with single points of it and of the perfect crystal, in the DFT code, 2 runs (16 to 34 atoms): 32 to 112 s each on 16 vCPUs (AMD EPYC).", "a search of a guest's sites and forms on the learned potential PET-MAD (192 atoms): 124 s on 16 vCPUs (Intel Xeon).", "r²SCAN runs of the wide cell without a guest, in the DFT code, 2 runs (192 atoms): 38 to 72 s each on 16 vCPUs (AMD EPYC, Intel Xeon).", "r²SCAN relaxation and single point of a guest at one site, in the DFT code, 19 runs (193 atoms): 227 to 551 s each on 16 vCPUs (AMD EPYC, Intel Xeon).", "HSE06 single points on r²SCAN's structures, in the DFT code (193 atoms): 38 s on one H100.", "PBEsol search for the perfect crystal's volume, in the DFT code (2 atoms): 4 s on 8 vCPUs (AMD EPYC).", "PBEsol single points on r²SCAN's structures, in the DFT code, 2 runs (193 atoms): 127 to 395 s each on 16 vCPUs (Intel Xeon)."]}